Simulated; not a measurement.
{"formula": "LaNiIrGa2", "space_group": "P4/nmm", "property": "plasma frequency and Fermi velocity", "method": {"name": "r²SCAN", "program": "The DFT code and BoltzTraP2 26.3.1", "known_error": "In our tests on 28 metals, its plasma frequencies missed the measured ones by 13% in the median and were mostly too high, most of all in the magnets Fe and FeSn, at 1.7 and 2.6 times the measured."}, "notes": ["BoltzTraP2 interpolated the bands from 288 irreducible k-points. The sums over the Fermi surface are at 300 K, without spin–orbit coupling. The plasma frequency is Drude's, unscreened. All electrons are taken to have one mean free path λ, which isn't calculated. Correlations that make electrons heavier are left out."], "structure": {"origin_choice": 2, "cell": {"a": 4.287, "c": 9.801}, "sites": [["La", "2c", 0.25, 0.25, 0.2444], ["Ni", "2c", 0.25, 0.25, 0.6198], ["Ir", "2a", 0.75, 0.25, 0], ["Ga", "2b", 0.75, 0.25, 0.5], ["Ga", "2c", 0.25, 0.25, 0.8668]], "relaxed_in": "r²SCAN", "starting_structure": "a guess, made by putting other elements into another crystal's structure, and relaxing or resizing it with learned potentials"}, "values": {"plasma_frequency_eV": 3.66, "rms_fermi_velocity_1e5_m_per_s": 4.22, "resistivity_times_mean_free_path_1e-16_ohm_m2": 16.5, "lowest_plasma_frequency_eV": 2.96, "highest_plasma_frequency_eV": 3.96, "resistivity_times_mean_free_path_along_best_axis_1e-16_ohm_m2": 14.2, "resistivity_times_mean_free_path_along_worst_axis_1e-16_ohm_m2": 24.5}, "ground_state": {"method": "r²SCAN", "program": "dft", "energy_above_hull_meV_per_atom": 2, "magnetic_order": "none"}, "notes_on_the_results": {"notes": ["The plasma frequency is 3.96 eV in the ab plane and 2.96 along c, with a root mean square of 3.66. On their own k-mesh, these sums have 0.52 states per eV and atom at the Fermi level.", "The resistivity times λ is 14.2 × 10⁻¹⁶ Ω m² in the ab plane and 24.5 along c, with a harmonic mean of 16.5."]}, "run_times": {"this_property": ["r²SCAN single point with band energies (10 atoms, 256 k-points, bands at 50 k-points): 18 s on 4 vCPUs (AMD EPYC).", "r²SCAN single point with band energies, 4 runs (10 atoms, 256 k-points): from 12 s (bands at 288 k-points) to 18 s (bands at 320 k-points) on 16 vCPUs (AMD EPYC), summing to 58 s.", "BoltzTraP2, band interpolation and Boltzmann transport, 3 runs (10 atoms, 9 bands): from 4 s (50 irreducible k-points) to 5 s (288 irreducible k-points) on 4 vCPUs (Intel Xeon), summing to 13 s.", "Together these used 18 vCPU-minutes."]}}